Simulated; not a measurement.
{"material": "F-43m ZnS(100) on Fdd2 Sr₃As₄(110)", "family": "junctions of semiconductors and insulators", "design": {"substrate": "Sr3As4", "film": "ZnS", "fit": 1}, "method": "One abrupt interface between two stoichiometric slabs in vacuum, at 0 K, with the film strained to the substrate. Each crystal was relaxed beforehand in r²SCAN+rVV10 in VASP. The learned potential PET-MAD ranked its faces and endings, and with D3 chose the arrangement, and but for a ferromagnet set the film's thinning and inner displacements and each slab's far face, which DFT holds as they are. r²SCAN+rVV10 in our DFT code (PAW, 480 eV, dipole correction) relaxed up to 6 Å on each side of the interface, and the same atoms of each slab alone, for up to three pairs of endings. The values are those of the pair with the highest work of separation less what its two cuts cost in the potential. Band edges are those of the unstrained bulk crystals in HSE06, plus any spin–orbit shift from r²SCAN in VASP, lined up by the atoms' potentials in each slab's middle, and followed to the interface along any field there.", "check_against_measurements": {"summary": "The valence offsets were compared with published measurements on 103 pairs, whatever face was measured, and the conduction offsets on 40, many of them derived from measured gaps. They were 0.91 and 0.93 eV off (root mean square). Half of the valence offsets were within 0.38 eV, but 19 missed by over 1 eV, and the worst by 3.9 eV. Sorted afterwards, those with a face that is said to be made neutral by a partly filled plane, or with a warning of a field, did no better than predicting no change, and those with a gap of over 6 eV were about 1.2 eV off. The work and the dipole are unchecked. About a fifth of the library was added after this comparison: most of its magnets, ordered alloys and semimetals, every crystal of over 24 atoms, and those with Pr, Nd or a noble gas.", "properties": {"valence offset": {"bar": "missed, with a mean error in a change of 0.92 eV, against a bar of 0.35 and 1.76 for predicting no change", "least_change_taken_as_resolved": "0.95 eV"}, "conduction offset": {"bar": "missed, with a mean error in a change of 0.70 eV, against a bar of 0.35 and 1.42 for predicting no change", "least_change_taken_as_resolved": "0.95 eV"}}}, "warnings": ["ZnS's bare levels, and so the dipole, are those of its partly filled plane, and may be far from a real surface's.", "Nothing tests whether the two crystals would react, or whether this interface could be grown. Other faces, endings or oxygen contents can give very different values."], "caution": "Some of these results are doubtful; see the notes after them.", "substrate": {"formula": "Sr3As4", "space_group": "Fdd2", "lattice_lengths_A": [14.872, 17.891, 5.984], "face": "(110)", "cells_in_the_ending": 1, "outer_planes_before_relaxing": "As, Sr₂ at 0.9 Å, As₃ at 1.8 Å, Sr₂ at 2.8 Å", "hse06_gap_eV": 1.13, "spin_orbit_coupling_included": true, "bare_ionisation_energy_eV": 4.06, "bare_electron_affinity_eV": 2.93}, "film": {"formula": "ZnS", "space_group": "F-43m", "lattice_lengths_A": [5.37, 5.37, 5.37], "face": "(100)", "cells_in_the_ending": 2, "outer_planes_before_relaxing": "Zn, S₂ at 1.3 Å, Zn₂ at 2.7 Å", "hse06_gap_eV": 3.4, "spin_orbit_coupling_included": true, "bare_ionisation_energy_eV": 6.27, "bare_electron_affinity_eV": 2.87}, "fit": "10 cells of ZnS(100) on 2 of Sr₃As₄(110), with [02-1] along [1-10], in 139.2 Å² and 252 atoms; the film is strained by −0.4% and −3.1% in the plane and +2.1% along its normal", "values": {"valence_offset_eV": -0.76, "conduction_offset_eV": 1.51, "work_of_separation_J_per_m2": 0.79, "shortest_distance_across_A": 2.37, "interface_dipole_eV": 1.45, "alignment": "straddling (type I), with the lower conduction edge in Sr₃As₄ and the higher valence edge in Sr₃As₄"}, "standard_errors": {}, "definitions": {"valence_offset_eV": "The film's valence edge less the substrate's.", "conduction_offset_eV": "The film's conduction edge less the substrate's.", "work_of_separation_J_per_m2": "The energy to part the interface into two relaxed slabs, with the film still strained.", "shortest_distance_across_A": "The shortest distance between an atom of the substrate and one of the film.", "interface_dipole_eV": "How far joining raises the film's levels against the substrate's, from where a common vacuum level puts them."}, "search": ["the learned potential PET-MAD, with D3's dispersion, relaxed 32 placings of 2 pairs of endings, and has a work of separation of 0.84 J/m² for this one", "Sr₃As₄ ends, before relaxing and in one cell of its face, in As, Sr₂ at 0.9 Å, As₃ at 1.8 Å, Sr₂ at 2.8 Å", "ZnS(100) is made neutral by a partly filled outer plane, and ends, before relaxing and in 2 cells of its face, in Zn, S₂ at 1.3 Å, Zn₂ at 2.7 Å"], "other_endings": ["in the same DFT with ZnS ending in S, Zn₂ at 1.3 Å, S₂ at 2.7 Å, which ranks 0.12 J/m² behind: valence offset −1.78 eV, conduction offset +0.49 eV, dipole +2.27 eV and work of separation 0.96 J/m²"], "bonding": "shortest distance across 2.37 Å (Zn–As, the film's atom first); contacts within 1.17 times their covalent radii and 0.7 Å of both atoms' shortest: Zn–As 4.3 per nm² at 2.37–2.63 Å, S–Sr 5.7 per nm² at 2.80–3.40 Å, Zn–Sr 0.7 per nm² at 3.16 Å", "structure": {"cell_A": [[0.0, 11.632, 0.0], [-11.967, 0.0, 0.0], [0.0, 0.0, 56.0]], "symbols": "As Sr Sr As As As Sr Sr As As As Sr Sr As As Sr Sr As As As Sr Sr As As As Sr Sr As As Sr Sr As As As Sr Sr As As As Sr Sr As As Sr Sr As As As Sr Sr As As As Sr Sr As As Sr Sr As As As Sr Sr As As As Sr Sr As As Sr Sr As As As Sr Sr As As As Sr Sr As As Sr Sr As As As Sr Sr As As As Sr Sr As As Sr Sr As As As Sr Sr As As As Sr Sr As Zn S S Zn Zn S S Zn Zn S S Zn Zn S S Zn Zn S S Zn Zn S S Zn Zn S S Zn Zn S S Zn Zn S S Zn Zn S S Zn Zn S S Zn Zn S S Zn Zn S S Zn Zn S S Zn Zn S S Zn Zn S S Zn Zn S S Zn Zn S S Zn Zn S S Zn Zn S S Zn Zn S S Zn Zn S S Zn Zn S S Zn Zn S S Zn Zn S S Zn Zn S S Zn Zn S S Zn Zn S S Zn Zn S S Zn Zn S S Zn Zn S S Zn Zn S S Zn Zn S S Zn Zn S S Zn Zn S S Zn", "substrate_atoms": 112, "positions_from_the_learned_potential_A": [[-11.87, 8.87, 7.43], [-4.64, 6.18, 8.28], [-0.08, 0.09, 8.41], [-6.02, 3.26, 8.99], [-1.54, 5.22, 9.12], [-4.28, 9.26, 9.22], [-2.99, 2.77, 10.3], [-1.42, 8.39, 10.13], [-4.43, 7.59, 11.14], [-1.68, 0.03, 10.98], [-5.95, 1.85, 11.13], [-0.16, 4.96, 12.02], [-4.64, 10.7, 12.1], [-0.11, 7.98, 12.94], [-3.1, 4.15, 13.08], [-1.65, 1.41, 13.93], [-3.14, 7.19, 13.98], [-2.98, 10.29, 14.86], [-4.6, 0.53, 14.9], [-1.48, 4.54, 14.91], [-5.98, 9.51, 15.87], [-4.48, 3.69, 15.87], [-1.48, 2.84, 16.82], [-4.6, 6.85, 16.83], [-2.98, 8.72, 16.88], [-3.14, 0.19, 17.75], [-1.65, 5.97, 17.8], [-3.1, 3.23, 18.65], [-0.11, 11.03, 18.79], [-4.64, 8.29, 19.65], [-0.15, 2.43, 19.7], [-5.97, 5.54, 20.57], [-1.61, 7.41, 20.62], [-4.47, 11.42, 20.63], [-2.98, 4.75, 21.58], [-1.49, 10.57, 21.58], [-4.47, 9.72, 22.54], [-1.61, 2.1, 22.55], [-5.97, 3.97, 22.59], [-0.15, 7.07, 23.47], [-4.64, 1.22, 23.52], [-0.11, 10.11, 24.37], [-3.17, 6.32, 24.36], [-1.82, 3.47, 25.26], [-3.11, 9.34, 25.4], [-3.02, 0.82, 26.25], [-4.79, 2.61, 26.39], [-1.55, 6.66, 26.22], [-6.0, 11.49, 27.05], [-4.5, 5.78, 27.11], [-1.38, 4.81, 27.87], [-4.43, 9.11, 28.38], [-2.94, 11.18, 28.33], [-4.41, 2.26, 29.5], [-1.69, 7.82, 29.21], [-3.06, 5.12, 29.58], [-5.89, 8.87, 7.43], [-10.63, 6.18, 8.28], [-6.06, 0.09, 8.41], [-0.03, 3.26, 8.99], [-7.53, 5.22, 9.12], [-10.27, 9.26, 9.22], [-8.97, 2.77, 10.3], [-7.41, 8.39, 10.13], [-10.41, 7.59, 11.14], [-7.66, 0.03, 10.98], [-11.93, 1.85, 11.13], [-6.14, 4.96, 12.02], [-10.63, 10.7, 12.1], [-6.09, 7.98, 12.94], [-9.08, 4.15, 13.08], [-7.63, 1.41, 13.93], [-9.13, 7.19, 13.98], [-8.96, 10.29, 14.86], [-10.58, 0.53, 14.9], [-7.47, 4.54, 14.91], [-11.96, 9.51, 15.87], [-10.46, 3.69, 15.87], [-7.47, 2.84, 16.82], [-10.58, 6.85, 16.83], [-8.96, 8.72, 16.88], [-9.13, 0.19, 17.75], [-7.63, 5.97, 17.8], [-9.08, 3.23, 18.65], [-6.09, 11.03, 18.79], [-10.62, 8.29, 19.65], [-6.13, 2.43, 19.7], [-11.95, 5.54, 20.57], [-7.59, 7.41, 20.62], [-10.46, 11.42, 20.63], [-8.97, 4.75, 21.58], [-7.47, 10.57, 21.58], [-10.46, 9.72, 22.54], [-7.59, 2.1, 22.55], [-11.95, 3.97, 22.59], [-6.13, 7.07, 23.47], [-10.62, 1.22, 23.52], [-6.09, 10.11, 24.37], [-8.94, 6.38, 24.47], [-7.6, 3.57, 25.42], [-9.14, 9.33, 25.55], [-8.85, 0.88, 26.27], [-10.64, 2.52, 26.6], [-7.4, 6.79, 26.44], [-11.85, 11.47, 27.39], [-10.68, 5.53, 26.71], [-7.67, 5.42, 28.52], [-10.59, 8.18, 28.39], [-8.89, 11.12, 28.34], [-9.77, 3.04, 29.77], [-7.57, 8.54, 29.51], [-9.97, 6.1, 29.48], [-11.08, 2.01, 48.57], [-11.76, 3.99, 48.34], [-3.24, 2.35, 48.33], [-9.89, 4.32, 46.93], [-1.51, 3.16, 46.94], [-0.9, 1.43, 45.54], [-2.13, 4.9, 45.54], [-11.09, 2.0, 44.17], [-0.32, 5.49, 44.19], [-11.68, 3.74, 42.8], [-3.31, 2.58, 42.8], [-2.71, 6.65, 41.45], [-1.51, 3.16, 41.45], [-0.91, 1.42, 40.06], [-2.11, 4.91, 40.06], [-11.08, 2.0, 38.71], [-0.31, 5.49, 38.71], [-11.68, 3.74, 37.31], [-3.31, 2.58, 37.31], [-2.71, 6.66, 35.96], [-1.51, 3.16, 35.93], [-0.91, 1.38, 34.55], [-2.11, 4.93, 34.54], [-4.0, 4.37, 33.3], [-0.25, 5.52, 33.24], [-11.66, 3.76, 31.81], [-3.36, 2.51, 32.07], [-1.8, 3.81, 31.11], [-3.9, 4.33, 48.57], [-4.58, 6.31, 48.34], [-8.02, 4.68, 48.33], [-2.71, 6.65, 46.93], [-6.3, 5.49, 46.94], [-5.69, 3.75, 45.54], [-6.91, 7.22, 45.54], [-3.91, 4.32, 44.17], [-5.1, 7.81, 44.19], [-4.5, 6.07, 42.8], [-8.09, 4.91, 42.8], [-7.49, 8.98, 41.45], [-6.3, 5.49, 41.45], [-5.7, 3.74, 40.06], [-6.9, 7.23, 40.06], [-3.9, 4.32, 38.71], [-5.1, 7.81, 38.71], [-4.5, 6.07, 37.31], [-8.09, 4.91, 37.31], [-7.51, 9.02, 35.96], [-6.3, 5.47, 35.99], [-5.75, 3.7, 34.61], [-6.92, 7.21, 34.63], [-8.7, 6.62, 33.27], [-5.18, 7.86, 33.28], [-4.6, 6.12, 31.85], [-8.28, 4.74, 31.89], [-6.47, 5.51, 30.86], [-1.51, 8.99, 48.57], [-2.18, 10.97, 48.34], [-5.63, 9.33, 48.33], [-0.31, 11.3, 46.93], [-3.9, 10.14, 46.94], [-3.29, 8.4, 45.54], [-4.52, 0.24, 45.54], [-1.51, 8.98, 44.17], [-2.71, 0.83, 44.19], [-2.11, 10.72, 42.8], [-5.7, 9.56, 42.8], [-5.1, 2.0, 41.45], [-3.9, 10.14, 41.45], [-3.31, 8.4, 40.06], [-4.5, 0.25, 40.06], [-1.51, 8.98, 38.71], [-2.71, 0.84, 38.71], [-2.11, 10.72, 37.31], [-5.7, 9.56, 37.31], [-5.08, 1.96, 35.97], [-3.91, 10.12, 35.96], [-3.31, 8.39, 34.54], [-4.5, 0.22, 34.55], [-6.29, 11.37, 33.18], [-2.65, 0.65, 33.2], [-2.09, 10.64, 31.64], [-5.91, 9.54, 31.84], [-4.01, 9.85, 30.73], [-6.29, 11.31, 48.57], [-6.97, 1.66, 48.34], [-10.42, 0.02, 48.33], [-5.1, 2.0, 46.93], [-8.69, 0.84, 46.94], [-8.08, 10.73, 45.54], [-9.31, 2.57, 45.54], [-6.3, 11.3, 44.17], [-7.5, 3.16, 44.19], [-6.9, 1.42, 42.8], [-10.49, 0.25, 42.8], [-9.89, 4.32, 41.45], [-8.69, 0.84, 41.45], [-8.09, 10.72, 40.06], [-9.29, 2.58, 40.06], [-6.3, 11.3, 38.71], [-7.49, 3.16, 38.71], [-6.9, 1.42, 37.31], [-10.49, 0.25, 37.31], [-9.88, 4.3, 35.97], [-8.7, 0.87, 35.99], [-8.06, 10.81, 34.58], [-9.3, 2.56, 34.54], [-11.09, 1.94, 33.18], [-7.46, 3.04, 33.21], [-6.76, 1.45, 31.56], [-10.51, 0.29, 31.64], [-8.47, 0.3, 30.61], [-8.69, 6.66, 48.57], [-9.37, 8.64, 48.34], [-0.84, 7.0, 48.33], [-7.5, 8.98, 46.93], [-11.09, 7.82, 46.94], [-10.47, 6.08, 45.54], [-11.7, 9.55, 45.54], [-8.69, 6.65, 44.17], [-9.89, 10.14, 44.19], [-9.29, 8.4, 42.8], [-0.91, 7.23, 42.8], [-0.31, 11.3, 41.45], [-11.08, 7.81, 41.45], [-10.49, 6.07, 40.06], [-11.68, 9.56, 40.06], [-8.69, 6.65, 38.71], [-9.89, 10.14, 38.71], [-9.29, 8.4, 37.31], [-0.91, 7.23, 37.31], [-0.31, 11.31, 35.98], [-11.09, 7.85, 35.96], [-10.48, 6.07, 34.62], [-11.68, 9.61, 34.55], [-1.51, 9.03, 33.19], [-9.89, 10.32, 33.25], [-9.02, 8.55, 32.04], [-0.79, 7.28, 31.85], [-10.82, 7.98, 30.9]], "relaxed_positions_A": [[-11.87, 8.87, 7.43], [-4.64, 6.18, 8.28], [-0.08, 0.09, 8.41], [-6.02, 3.26, 8.99], [-1.54, 5.22, 9.12], [-4.28, 9.26, 9.22], [-2.99, 2.77, 10.3], [-1.42, 8.39, 10.13], [-4.43, 7.59, 11.14], [-1.68, 0.03, 10.98], [-5.95, 1.85, 11.13], [-0.16, 4.96, 12.02], [-4.64, 10.7, 12.1], [-0.11, 7.98, 12.94], [-3.1, 4.15, 13.08], [-1.65, 1.41, 13.93], [-3.14, 7.19, 13.98], [-2.98, 10.29, 14.86], [-4.6, 0.53, 14.9], [-1.48, 4.54, 14.91], [-5.98, 9.51, 15.87], [-4.48, 3.69, 15.87], [-1.48, 2.84, 16.82], [-4.6, 6.85, 16.83], [-2.98, 8.72, 16.88], [-3.14, 0.19, 17.75], [-1.65, 5.97, 17.8], [-3.1, 3.23, 18.65], [-0.11, 11.03, 18.79], [-4.64, 8.29, 19.65], [-0.15, 2.43, 19.7], [-5.97, 5.54, 20.57], [-1.61, 7.41, 20.62], [-4.47, 11.42, 20.63], [-2.98, 4.75, 21.58], [-1.49, 10.57, 21.58], [-4.47, 9.72, 22.54], [-1.61, 2.1, 22.55], [-5.97, 3.97, 22.59], [-0.15, 7.07, 23.47], [-4.64, 1.22, 23.52], [-0.11, 10.11, 24.37], [-3.16, 6.31, 24.34], [-1.82, 3.48, 25.26], [-3.11, 9.32, 25.42], [-3.04, 0.81, 26.25], [-4.78, 2.61, 26.37], [-1.56, 6.67, 26.23], [-6.01, 11.49, 27.07], [-4.5, 5.79, 27.11], [-1.33, 4.81, 27.88], [-4.46, 9.09, 28.39], [-2.96, 11.14, 28.32], [-4.44, 2.24, 29.51], [-1.69, 7.79, 29.22], [-3.05, 5.06, 29.56], [-5.89, 8.87, 7.43], [-10.63, 6.18, 8.28], [-6.06, 0.09, 8.41], [-0.03, 3.26, 8.99], [-7.53, 5.22, 9.12], [-10.27, 9.26, 9.22], [-8.97, 2.77, 10.3], [-7.41, 8.39, 10.13], [-10.41, 7.59, 11.14], [-7.66, 0.03, 10.98], [-11.93, 1.85, 11.13], [-6.14, 4.96, 12.02], [-10.63, 10.7, 12.1], [-6.09, 7.98, 12.94], [-9.08, 4.15, 13.08], [-7.63, 1.41, 13.93], [-9.13, 7.19, 13.98], [-8.96, 10.29, 14.86], [-10.58, 0.53, 14.9], [-7.47, 4.54, 14.91], [-11.96, 9.51, 15.87], [-10.46, 3.69, 15.87], [-7.47, 2.84, 16.82], [-10.58, 6.85, 16.83], [-8.96, 8.72, 16.88], [-9.13, 0.19, 17.75], [-7.63, 5.97, 17.8], [-9.08, 3.23, 18.65], [-6.09, 11.03, 18.79], [-10.62, 8.29, 19.65], [-6.13, 2.43, 19.7], [-11.95, 5.54, 20.57], [-7.59, 7.41, 20.62], [-10.46, 11.42, 20.63], [-8.97, 4.75, 21.58], [-7.47, 10.57, 21.58], [-10.46, 9.72, 22.54], [-7.59, 2.1, 22.55], [-11.95, 3.97, 22.59], [-6.13, 7.07, 23.47], [-10.62, 1.22, 23.52], [-6.09, 10.11, 24.37], [-8.93, 6.4, 24.44], [-7.61, 3.57, 25.43], [-9.15, 9.33, 25.57], [-8.85, 0.88, 26.27], [-10.65, 2.54, 26.58], [-7.42, 6.8, 26.42], [-11.85, 11.48, 27.39], [-10.68, 5.58, 26.7], [-7.65, 5.4, 28.52], [-10.59, 8.19, 28.42], [-8.91, 11.13, 28.34], [-9.74, 3.01, 29.76], [-7.6, 8.51, 29.51], [-9.96, 6.07, 29.48], [-11.08, 2.01, 48.59], [-11.76, 3.99, 48.35], [-3.24, 2.35, 48.35], [-9.89, 4.33, 46.94], [-1.51, 3.17, 46.96], [-0.9, 1.43, 45.55], [-2.13, 4.9, 45.55], [-11.09, 2.0, 44.19], [-0.32, 5.49, 44.21], [-11.68, 3.75, 42.81], [-3.31, 2.59, 42.81], [-2.71, 6.66, 41.46], [-1.51, 3.17, 41.46], [-0.91, 1.42, 40.07], [-2.11, 4.91, 40.07], [-11.08, 2.0, 38.72], [-0.31, 5.49, 38.72], [-11.68, 3.75, 37.33], [-3.31, 2.59, 37.33], [-2.71, 6.67, 35.97], [-1.51, 3.16, 35.94], [-0.9, 1.38, 34.56], [-2.1, 4.93, 34.57], [-4.0, 4.39, 33.3], [-0.25, 5.51, 33.26], [-11.64, 3.76, 31.82], [-3.35, 2.52, 32.08], [-1.78, 3.82, 31.12], [-3.9, 4.34, 48.59], [-4.58, 6.32, 48.35], [-8.02, 4.68, 48.35], [-2.71, 6.66, 46.94], [-6.3, 5.49, 46.96], [-5.69, 3.76, 45.55], [-6.91, 7.23, 45.55], [-3.91, 4.33, 44.19], [-5.1, 7.82, 44.21], [-4.5, 6.07, 42.81], [-8.09, 4.91, 42.81], [-7.49, 8.98, 41.46], [-6.3, 5.49, 41.46], [-5.7, 3.75, 40.07], [-6.9, 7.24, 40.07], [-3.9, 4.33, 38.72], [-5.1, 7.82, 38.72], [-4.5, 6.07, 37.33], [-8.09, 4.91, 37.33], [-7.51, 9.03, 35.97], [-6.3, 5.48, 36.0], [-5.74, 3.71, 34.62], [-6.92, 7.22, 34.65], [-8.68, 6.62, 33.26], [-5.19, 7.88, 33.3], [-4.57, 6.16, 31.88], [-8.24, 4.75, 31.87], [-6.4, 5.5, 30.83], [-1.51, 8.99, 48.59], [-2.19, 10.97, 48.35], [-5.63, 9.33, 48.35], [-0.31, 11.31, 46.94], [-3.9, 10.15, 46.96], [-3.29, 8.41, 45.55], [-4.52, 0.25, 45.55], [-1.51, 8.98, 44.19], [-2.71, 0.84, 44.21], [-2.11, 10.73, 42.81], [-5.7, 9.56, 42.81], [-5.1, 2.0, 41.46], [-3.9, 10.15, 41.46], [-3.31, 8.4, 40.07], [-4.5, 0.26, 40.07], [-1.51, 8.98, 38.72], [-2.71, 0.84, 38.72], [-2.11, 10.73, 37.33], [-5.7, 9.56, 37.33], [-5.08, 1.96, 35.98], [-3.91, 10.12, 35.98], [-3.31, 8.4, 34.56], [-4.5, 0.22, 34.57], [-6.28, 11.38, 33.19], [-2.65, 0.65, 33.21], [-2.1, 10.64, 31.64], [-5.92, 9.55, 31.85], [-4.01, 9.84, 30.75], [-6.29, 11.32, 48.59], [-6.97, 1.67, 48.35], [-10.42, 0.03, 48.35], [-5.1, 2.0, 46.94], [-8.69, 0.84, 46.96], [-8.08, 10.74, 45.55], [-9.31, 2.57, 45.55], [-6.3, 11.31, 44.19], [-7.5, 3.17, 44.21], [-6.9, 1.42, 42.81], [-10.49, 0.26, 42.81], [-9.89, 4.33, 41.46], [-8.69, 0.84, 41.46], [-8.09, 10.73, 40.07], [-9.29, 2.59, 40.07], [-6.3, 11.31, 38.72], [-7.49, 3.17, 38.72], [-6.9, 1.42, 37.33], [-10.49, 0.26, 37.33], [-9.87, 4.3, 35.98], [-8.7, 0.87, 36.0], [-8.06, 10.82, 34.59], [-9.3, 2.56, 34.56], [-11.09, 1.95, 33.18], [-7.46, 3.06, 33.22], [-6.75, 1.47, 31.57], [-10.51, 0.29, 31.65], [-8.45, 0.27, 30.66], [-8.69, 6.67, 48.59], [-9.37, 8.64, 48.35], [-0.84, 7.01, 48.35], [-7.5, 8.98, 46.94], [-11.09, 7.82, 46.96], [-10.47, 6.08, 45.55], [-11.7, 9.55, 45.55], [-8.69, 6.66, 44.19], [-9.89, 10.15, 44.21], [-9.29, 8.4, 42.81], [-0.91, 7.24, 42.81], [-0.31, 11.31, 41.46], [-11.08, 7.82, 41.46], [-10.49, 6.07, 40.07], [-11.68, 9.56, 40.07], [-8.69, 6.66, 38.72], [-9.89, 10.15, 38.72], [-9.29, 8.4, 37.33], [-0.91, 7.24, 37.33], [-0.31, 11.31, 35.99], [-11.09, 7.85, 35.97], [-10.47, 6.07, 34.63], [-11.68, 9.6, 34.57], [-1.52, 9.03, 33.2], [-9.9, 10.32, 33.26], [-9.03, 8.56, 32.06], [-0.8, 7.27, 31.88], [-10.82, 7.94, 30.92]], "largest_force_eV_per_A": 0.026}, "notes_on_the_results": {"known_limit": "An outer plane is only partly filled on Sr₃As₄(110) (which keeps As of a plane of As₂). Such a face's bare levels may be far from a real surface's, and so may the line-up where the crystals hardly bond. The comparison with measurements didn't count these among its partly filled polar planes. The crystals have begun to react or mix, which the values include, where atoms have lost at least half of their shortest bonds to their own crystal and are bonded to the other: 1 As of Sr₃As₄ (from As to Zn). Where a line on other endings gives only their values, their warnings weren't printed. Such an ending may have a field, charge in its bands, next to no gap or rearranged atoms, as about half of those in a test of junctions did. Our DFT code often warns that a k-mesh, which is shifted off Γ, lacks the crystal's symmetry. For 107 bulk crystals with that warning, the HSE06 gaps were within 0.1 eV of VASP's. Its effect on the slabs is untested.", "warnings": ["The interface has rearranged, moving an atom of Sr in Sr₃As₄ by 1.3 Å. The work includes that, and another search could end elsewhere."]}, "run_times": ["structure search with the learned potential PET-MAD and D3 (252 atoms): 627 s on 16 vCPUs (AMD EPYC).", "r²SCAN+rVV10 potentials and edges of a bulk crystal in our DFT code, 2 runs (2 to 14 atoms): 4 to 22 s each on 16 vCPUs (AMD EPYC).", "HSE06 band edges of a bulk crystal in our DFT code, 2 runs (2 to 14 atoms): 9 to 25 s each on 16 vCPUs (AMD EPYC, Intel Xeon).", "r²SCAN+rVV10 relaxation of a slab in our DFT code, 5 runs (112 to 252 atoms): 144 to 1,120 s each on 16 vCPUs (AMD EPYC, Intel Xeon).", "r²SCAN+rVV10 single point of a slab in our DFT code, 5 runs (112 to 252 atoms): 48 to 587 s each on 16 vCPUs (AMD EPYC)."]}